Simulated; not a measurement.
{"material": "P-3m1 MgBr₂(0001) on P3₁21 Te(10-10)", "family": "junctions of semiconductors and insulators", "design": {"substrate": "Te", "film": "MgBr2", "fit": 1}, "method": "One abrupt interface between two stoichiometric slabs in vacuum, at 0 K, with the film strained to the substrate. Indices are on the axes of each space group's standard setting. Each crystal was relaxed beforehand in r²SCAN+rVV10 in VASP. The learned potential PET-MAD ranked its faces and endings, and with D3 chose the arrangement, and but for magnetic metals and some other magnets set the film's thinning and inner displacements and each slab's far face, which DFT holds as they are. r²SCAN+rVV10 in our DFT code (PAW, 480 eV, dipole correction) relaxed up to 6 Å on each side of the interface, and the same atoms of each slab alone, for up to three pairs of endings. The values are those of the pair with the highest work of separation less the cost of its two cuts, which is the potential's less what the bare slabs gain in DFT. Band edges are those of the unstrained bulk crystals in HSE06, plus any spin–orbit shift from r²SCAN in VASP, lined up by the atoms' potentials in each slab's middle, and followed to the interface along any field there.", "check_against_measurements": {"summary": "The valence offsets were compared with published measurements on 103 pairs, whatever face was measured, and the conduction offsets on 40, many of them derived from measured gaps. They were 0.91 and 0.93 eV off (root mean square). Half of the valence offsets were within 0.38 eV, but 19 missed by over 1 eV, and the worst by 3.9 eV. Sorted afterwards, those with a face that is said to be made neutral by a partly filled plane, or with a warning of a field, did no better than predicting no change, and those with a gap of over 6 eV were about 1.2 eV off. The work and the dipole are unchecked. About a fifth of the library was added after this comparison: most of its magnets, ordered alloys and semimetals, every crystal of over 24 atoms, and those with Pr, Nd or a noble gas.", "properties": {"valence offset": {"bar": "missed, with a mean error in a change of 0.92 eV, against a bar of 0.35 and 1.76 for predicting no change", "least_change_taken_as_resolved": "0.95 eV"}, "conduction offset": {"bar": "missed, with a mean error in a change of 0.70 eV, against a bar of 0.35 and 1.42 for predicting no change", "least_change_taken_as_resolved": "0.95 eV"}}}, "warnings": ["Nothing tests how far the two crystals would react in time, or whether this interface could be grown. Other faces, endings or oxygen contents can give very different values."], "substrate": {"formula": "Te", "space_group": "P3_121", "lattice_lengths_A": [4.467, 4.467, 5.95], "face": "(10-10)", "cells_in_the_ending": 1, "outer_planes_before_relaxing": "Te, Te at 1.0 Å, Te at 2.1 Å", "hse06_gap_eV": 0.41, "r2scan_rvv10_gap_without_spin_orbit_coupling_eV": 0.34, "spin_orbit_coupling_included": true, "bare_ionisation_energy_eV": 4.7, "bare_electron_affinity_eV": 4.29}, "film": {"formula": "MgBr2", "space_group": "P-3m1", "lattice_lengths_A": [3.824, 3.824, 6.25], "face": "(0001)", "cells_in_the_ending": 1, "outer_planes_before_relaxing": "Br, Mg at 1.5 Å, Br at 3.0 Å", "on_the_relaxed_bare_face": "each element's outermost atom lies at a depth of 0.0 Å for Br and 1.5 Å for Mg", "note": "The lattice lengths are the unstrained crystal's, and the bare levels the strained film's.", "hse06_gap_eV": 5.46, "r2scan_rvv10_gap_without_spin_orbit_coupling_eV": 5.14, "spin_orbit_coupling_included": true, "bare_ionisation_energy_eV": 7.92, "bare_electron_affinity_eV": 2.46}, "fit": "12 cells of MgBr₂(0001) on 6 of Te(10-10), with [1-210] along [0001], in 159.5 Å² and 216 atoms; the film is strained by +3.8% and +1.2% in the plane and −1.5% along its normal", "values": {"valence_offset_eV": -3.3, "conduction_offset_eV": 1.75, "work_of_separation_J_per_m2": 0.16, "shortest_distance_across_A": 3.63, "interface_dipole_eV": -0.08, "alignment": "straddling (type I), with the lower conduction edge in Te and the higher valence edge in Te"}, "standard_errors": {}, "definitions": {"valence_offset_eV": "The film's valence edge less the substrate's.", "conduction_offset_eV": "The film's conduction edge less the substrate's.", "work_of_separation_J_per_m2": "The energy to part the interface into two relaxed slabs, with the film still strained.", "shortest_distance_across_A": "The shortest distance between an atom of the substrate and one of the film.", "interface_dipole_eV": "How far joining raises the film's levels against the substrate's, from where a common vacuum level puts them."}, "search": ["the learned potential PET-MAD, with D3's dispersion, relaxed 32 placings, and has a work of separation of 0.20 J/m² for this one", "Te ends, before relaxing and in one cell of its face, in Te, Te at 1.0 Å, Te at 2.1 Å", "MgBr₂ ends, before relaxing and in one cell of its face, in Br, Mg at 1.5 Å, Br at 3.0 Å"], "other_endings": [], "bonding": "shortest distance across 3.63 Å (Br–Te, the film's atom first); contacts within 1.17 times their covalent radii and 0.7 Å of both atoms' shortest: none", "structure": {"cell_A": [[0.0, 11.901, 0.0], [-13.4, 0.0, 0.0], [0.0, 0.0, 53.76]], "symbols": "Te Te Te Te Te Te Te Te Te Te Te Te Te Te Te Te Te Te Te Te Te Te Te Te Te Te Te Te Te Te Te Te Te Te Te Te Te Te Te Te Te Te Te Te Te Te Te Te Te Te Te Te Te Te Te Te Te Te Te Te Te Te Te Te Te Te Te Te Te Te Te Te Te Te Te Te Te Te Te Te Te Te Te Te Te Te Te Te Te Te Te Te Te Te Te Te Te Te Te Te Te Te Te Te Te Te Te Te Br Mg Br Br Mg Br Br Mg Br Br Mg Br Br Mg Br Br Mg Br Br Mg Br Br Mg Br Br Mg Br Br Mg Br Br Mg Br Br Mg Br Br Mg Br Br Mg Br Br Mg Br Br Mg Br Br Mg Br Br Mg Br Br Mg Br Br Mg Br Br Mg Br Br Mg Br Br Mg Br Br Mg Br Br Mg Br Br Mg Br Br Mg Br Br Mg Br Br Mg Br Br Mg Br Br Mg Br Br Mg Br Br Mg Br Br Mg Br Br Mg Br Br Mg Br", "substrate_atoms": 108, "positions_from_the_learned_potential_A": [[-6.18, 11.79, 6.85], [-7.86, 1.9, 7.77], [-6.12, 3.88, 8.88], [-8.36, 11.89, 10.77], [-5.65, 1.98, 11.79], [-8.34, 3.97, 12.81], [-6.11, 0.0, 14.63], [-7.88, 1.98, 15.66], [-6.11, 3.97, 16.68], [-8.34, 0.0, 18.5], [-5.65, 1.98, 19.52], [-8.34, 3.97, 20.55], [-6.11, 0.0, 22.37], [-7.88, 1.98, 23.39], [-6.12, 3.97, 24.41], [-8.43, 0.07, 26.31], [-5.71, 2.05, 27.37], [-8.47, 4.08, 28.31], [-6.18, 5.84, 6.85], [-7.86, 7.85, 7.77], [-6.12, 9.83, 8.88], [-8.36, 5.94, 10.77], [-5.65, 7.93, 11.79], [-8.34, 9.92, 12.81], [-6.11, 5.95, 14.63], [-7.88, 7.93, 15.66], [-6.11, 9.92, 16.68], [-8.34, 5.95, 18.5], [-5.65, 7.93, 19.52], [-8.34, 9.92, 20.55], [-6.11, 5.95, 22.37], [-7.88, 7.93, 23.39], [-6.13, 9.93, 24.41], [-8.41, 6.04, 26.3], [-5.69, 8.04, 27.43], [-8.55, 10.02, 28.33], [-1.72, 11.79, 6.85], [-3.4, 1.9, 7.77], [-1.65, 3.88, 8.88], [-3.89, 11.89, 10.77], [-1.18, 1.98, 11.79], [-3.87, 3.97, 12.81], [-1.64, 0.0, 14.63], [-3.42, 1.98, 15.66], [-1.64, 3.97, 16.68], [-3.87, 0.0, 18.5], [-1.18, 1.98, 19.52], [-3.87, 3.97, 20.55], [-1.64, 0.0, 22.37], [-3.42, 1.98, 23.39], [-1.66, 3.98, 24.41], [-3.94, 0.08, 26.28], [-1.24, 2.07, 27.41], [-4.02, 4.05, 28.29], [-1.72, 5.84, 6.85], [-3.4, 7.85, 7.77], [-1.65, 9.83, 8.88], [-3.89, 5.94, 10.77], [-1.18, 7.93, 11.79], [-3.87, 9.92, 12.81], [-1.64, 5.95, 14.63], [-3.42, 7.93, 15.66], [-1.64, 9.92, 16.68], [-3.87, 5.95, 18.5], [-1.18, 7.93, 19.52], [-3.87, 9.92, 20.55], [-1.64, 5.95, 22.37], [-3.42, 7.93, 23.39], [-1.66, 9.93, 24.41], [-3.95, 6.04, 26.3], [-1.23, 8.01, 27.39], [-4.01, 10.07, 28.33], [-10.65, 11.79, 6.85], [-12.33, 1.9, 7.77], [-10.58, 3.88, 8.88], [-12.83, 11.89, 10.77], [-10.12, 1.98, 11.79], [-12.81, 3.97, 12.81], [-10.57, 0.0, 14.63], [-12.35, 1.98, 15.66], [-10.57, 3.97, 16.68], [-12.81, 0.0, 18.5], [-10.12, 1.98, 19.52], [-12.81, 3.97, 20.55], [-10.57, 0.0, 22.37], [-12.35, 1.98, 23.39], [-10.59, 3.98, 24.42], [-12.87, 0.08, 26.31], [-10.17, 2.07, 27.4], [-12.96, 4.1, 28.33], [-10.65, 5.84, 6.85], [-12.33, 7.85, 7.77], [-10.58, 9.83, 8.88], [-12.83, 5.94, 10.77], [-10.12, 7.93, 11.79], [-12.81, 9.92, 12.81], [-10.57, 5.95, 14.63], [-12.35, 7.93, 15.66], [-10.57, 9.92, 16.68], [-12.81, 5.95, 18.5], [-10.12, 7.93, 19.52], [-12.81, 9.92, 20.55], [-10.57, 5.95, 22.37], [-12.35, 7.93, 23.39], [-10.59, 9.93, 24.41], [-12.89, 6.02, 26.29], [-10.21, 8.0, 27.38], [-12.89, 9.99, 28.29], [-5.29, 3.13, 46.91], [-6.4, 5.11, 45.44], [-7.52, 3.13, 43.97], [-5.26, 3.13, 40.76], [-6.38, 5.11, 39.29], [-7.5, 3.13, 37.83], [-5.25, 3.12, 34.64], [-6.37, 5.12, 33.19], [-7.45, 3.12, 31.69], [-11.99, 3.13, 46.91], [-13.1, 5.11, 45.44], [-0.82, 3.13, 43.97], [-11.96, 3.13, 40.76], [-13.08, 5.11, 39.29], [-0.8, 3.13, 37.83], [-11.94, 3.12, 34.59], [-13.06, 5.12, 33.15], [-0.8, 3.11, 31.7], [-1.94, 1.14, 46.91], [-3.05, 3.13, 45.44], [-4.17, 1.15, 43.97], [-1.91, 1.15, 40.76], [-3.03, 3.13, 39.29], [-4.15, 1.15, 37.83], [-1.89, 1.14, 34.64], [-3.01, 3.12, 33.21], [-4.12, 1.15, 31.68], [-5.29, 11.06, 46.91], [-6.4, 1.15, 45.44], [-7.52, 11.06, 43.97], [-5.26, 11.06, 40.76], [-6.38, 1.15, 39.29], [-7.5, 11.06, 37.83], [-5.24, 11.06, 34.63], [-6.35, 1.14, 33.18], [-7.44, 11.07, 31.69], [-8.64, 1.14, 46.91], [-9.75, 3.13, 45.44], [-10.87, 1.15, 43.97], [-8.61, 1.15, 40.76], [-9.73, 3.13, 39.29], [-10.85, 1.15, 37.83], [-8.61, 1.14, 34.59], [-9.72, 3.12, 33.13], [-10.84, 1.14, 31.63], [-11.99, 11.06, 46.91], [-13.1, 1.15, 45.44], [-0.82, 11.06, 43.97], [-11.96, 11.06, 40.76], [-13.08, 1.15, 39.29], [-0.8, 11.06, 37.83], [-11.94, 11.06, 34.59], [-13.06, 1.14, 33.17], [-0.81, 11.07, 31.7], [-1.94, 9.08, 46.91], [-3.05, 11.06, 45.44], [-4.17, 9.08, 43.97], [-1.91, 9.08, 40.76], [-3.03, 11.06, 39.29], [-4.15, 9.08, 37.83], [-1.88, 9.08, 34.64], [-3.01, 11.07, 33.2], [-4.12, 9.04, 31.74], [-5.29, 7.1, 46.91], [-6.4, 9.08, 45.44], [-7.52, 7.1, 43.97], [-5.26, 7.1, 40.76], [-6.38, 9.08, 39.29], [-7.5, 7.1, 37.83], [-5.27, 7.1, 34.65], [-6.37, 9.07, 33.18], [-7.47, 7.09, 31.65], [-8.64, 9.08, 46.91], [-9.75, 11.06, 45.44], [-10.87, 9.08, 43.97], [-8.61, 9.08, 40.76], [-9.73, 11.06, 39.29], [-10.85, 9.08, 37.83], [-8.61, 9.07, 34.58], [-9.71, 11.07, 33.13], [-10.84, 9.08, 31.64], [-11.99, 7.1, 46.91], [-13.1, 9.08, 45.44], [-0.82, 7.1, 43.97], [-11.96, 7.1, 40.76], [-13.08, 9.08, 39.29], [-0.8, 7.1, 37.83], [-11.94, 7.09, 34.59], [-13.07, 9.07, 33.16], [-0.79, 7.09, 31.68], [-1.94, 5.11, 46.91], [-3.05, 7.1, 45.44], [-4.17, 5.11, 43.97], [-1.91, 5.11, 40.76], [-3.03, 7.1, 39.29], [-4.15, 5.11, 37.83], [-1.87, 5.11, 34.64], [-3.0, 7.09, 33.23], [-4.11, 5.13, 31.77], [-8.64, 5.11, 46.91], [-9.75, 7.1, 45.44], [-10.87, 5.11, 43.97], [-8.61, 5.11, 40.76], [-9.73, 7.1, 39.29], [-10.85, 5.11, 37.83], [-8.61, 5.11, 34.58], [-9.72, 7.09, 33.12], [-10.84, 5.11, 31.64]], "relaxed_positions_A": [[-6.18, 11.79, 6.85], [-7.86, 1.9, 7.77], [-6.12, 3.88, 8.88], [-8.36, 11.89, 10.77], [-5.65, 1.98, 11.79], [-8.34, 3.97, 12.81], [-6.11, 0.0, 14.63], [-7.88, 1.98, 15.66], [-6.11, 3.97, 16.68], [-8.34, 0.0, 18.5], [-5.65, 1.98, 19.52], [-8.34, 3.97, 20.55], [-6.11, 0.0, 22.37], [-7.88, 1.98, 23.39], [-6.13, 3.98, 24.41], [-8.41, 0.06, 26.29], [-5.71, 2.02, 27.31], [-8.45, 4.07, 28.26], [-6.18, 5.84, 6.85], [-7.86, 7.85, 7.77], [-6.12, 9.83, 8.88], [-8.36, 5.94, 10.77], [-5.65, 7.93, 11.79], [-8.34, 9.92, 12.81], [-6.11, 5.95, 14.63], [-7.88, 7.93, 15.66], [-6.11, 9.92, 16.68], [-8.34, 5.95, 18.5], [-5.65, 7.93, 19.52], [-8.34, 9.92, 20.55], [-6.11, 5.95, 22.37], [-7.88, 7.93, 23.39], [-6.13, 9.93, 24.41], [-8.39, 6.02, 26.26], [-5.68, 8.0, 27.38], [-8.51, 9.99, 28.28], [-1.72, 11.79, 6.85], [-3.4, 1.9, 7.77], [-1.65, 3.88, 8.88], [-3.89, 11.89, 10.77], [-1.18, 1.98, 11.79], [-3.87, 3.97, 12.81], [-1.64, 0.0, 14.63], [-3.42, 1.98, 15.66], [-1.64, 3.97, 16.68], [-3.87, 0.0, 18.5], [-1.18, 1.98, 19.52], [-3.87, 3.97, 20.55], [-1.64, 0.0, 22.37], [-3.42, 1.98, 23.39], [-1.67, 3.98, 24.41], [-3.92, 0.07, 26.24], [-1.22, 2.03, 27.36], [-3.99, 4.02, 28.24], [-1.72, 5.84, 6.85], [-3.4, 7.85, 7.77], [-1.65, 9.83, 8.88], [-3.89, 5.94, 10.77], [-1.18, 7.93, 11.79], [-3.87, 9.92, 12.81], [-1.64, 5.95, 14.63], [-3.42, 7.93, 15.66], [-1.64, 9.92, 16.68], [-3.87, 5.95, 18.5], [-1.18, 7.93, 19.52], [-3.87, 9.92, 20.55], [-1.64, 5.95, 22.37], [-3.42, 7.93, 23.39], [-1.66, 9.93, 24.41], [-3.93, 6.02, 26.28], [-1.22, 7.98, 27.33], [-3.99, 10.05, 28.27], [-10.65, 11.79, 6.85], [-12.33, 1.9, 7.77], [-10.58, 3.88, 8.88], [-12.83, 11.89, 10.77], [-10.12, 1.98, 11.79], [-12.81, 3.97, 12.81], [-10.57, 0.0, 14.63], [-12.35, 1.98, 15.66], [-10.57, 3.97, 16.68], [-12.81, 0.0, 18.5], [-10.12, 1.98, 19.52], [-12.81, 3.97, 20.55], [-10.57, 0.0, 22.37], [-12.35, 1.98, 23.39], [-10.6, 3.98, 24.41], [-12.85, 0.06, 26.28], [-10.16, 2.05, 27.35], [-12.93, 4.07, 28.28], [-10.65, 5.84, 6.85], [-12.33, 7.85, 7.77], [-10.58, 9.83, 8.88], [-12.83, 5.94, 10.77], [-10.12, 7.93, 11.79], [-12.81, 9.92, 12.81], [-10.57, 5.95, 14.63], [-12.35, 7.93, 15.66], [-10.57, 9.92, 16.68], [-12.81, 5.95, 18.5], [-10.12, 7.93, 19.52], [-12.81, 9.92, 20.55], [-10.57, 5.95, 22.37], [-12.35, 7.93, 23.39], [-10.6, 9.93, 24.41], [-12.86, 6.01, 26.26], [-10.19, 7.97, 27.32], [-12.87, 9.97, 28.24], [-5.3, 3.12, 46.94], [-6.41, 5.11, 45.47], [-7.53, 3.13, 44.0], [-5.27, 3.13, 40.79], [-6.39, 5.11, 39.33], [-7.51, 3.13, 37.86], [-5.25, 3.12, 34.65], [-6.37, 5.12, 33.18], [-7.45, 3.11, 31.7], [-12.0, 3.12, 46.94], [-13.11, 5.11, 45.47], [-0.83, 3.13, 44.0], [-11.97, 3.13, 40.79], [-13.09, 5.11, 39.33], [-0.81, 3.13, 37.86], [-11.94, 3.12, 34.6], [-13.06, 5.11, 33.13], [-0.81, 3.11, 31.71], [-1.95, 1.14, 46.94], [-3.06, 3.13, 45.47], [-4.18, 1.14, 44.0], [-1.92, 1.14, 40.79], [-3.04, 3.13, 39.33], [-4.16, 1.14, 37.86], [-1.89, 1.14, 34.66], [-3.02, 3.12, 33.2], [-4.12, 1.15, 31.69], [-5.3, 11.06, 46.94], [-6.41, 1.14, 45.47], [-7.53, 11.06, 44.0], [-5.27, 11.06, 40.79], [-6.39, 1.14, 39.33], [-7.51, 11.06, 37.86], [-5.24, 11.06, 34.65], [-6.35, 1.14, 33.18], [-7.44, 11.07, 31.71], [-8.65, 1.14, 46.94], [-9.76, 3.13, 45.47], [-10.88, 1.14, 44.0], [-8.62, 1.14, 40.79], [-9.74, 3.13, 39.33], [-10.86, 1.14, 37.86], [-8.61, 1.14, 34.61], [-9.72, 3.12, 33.12], [-10.84, 1.14, 31.64], [-12.0, 11.06, 46.94], [-13.11, 1.14, 45.47], [-0.83, 11.06, 44.0], [-11.97, 11.06, 40.79], [-13.09, 1.14, 39.33], [-0.81, 11.06, 37.86], [-11.93, 11.06, 34.6], [-13.06, 1.14, 33.15], [-0.81, 11.07, 31.71], [-1.95, 9.08, 46.94], [-3.06, 11.06, 45.47], [-4.18, 9.08, 44.0], [-1.92, 9.08, 40.79], [-3.04, 11.06, 39.33], [-4.16, 9.08, 37.86], [-1.87, 9.08, 34.65], [-3.01, 11.07, 33.19], [-4.12, 9.04, 31.76], [-5.3, 7.09, 46.94], [-6.41, 9.08, 45.47], [-7.53, 7.09, 44.0], [-5.27, 7.09, 40.79], [-6.39, 9.08, 39.33], [-7.51, 7.09, 37.86], [-5.27, 7.1, 34.67], [-6.37, 9.07, 33.17], [-7.47, 7.09, 31.65], [-8.65, 9.08, 46.94], [-9.76, 11.06, 45.47], [-10.88, 9.08, 44.0], [-8.62, 9.08, 40.79], [-9.74, 11.06, 39.33], [-10.86, 9.08, 37.86], [-8.61, 9.07, 34.6], [-9.71, 11.07, 33.12], [-10.83, 9.08, 31.65], [-12.0, 7.09, 46.94], [-13.11, 9.08, 45.47], [-0.83, 7.09, 44.0], [-11.97, 7.09, 40.79], [-13.09, 9.08, 39.33], [-0.81, 7.09, 37.86], [-11.93, 7.09, 34.6], [-13.07, 9.07, 33.14], [-0.79, 7.09, 31.68], [-1.95, 5.11, 46.94], [-3.06, 7.09, 45.47], [-4.18, 5.11, 44.0], [-1.92, 5.11, 40.79], [-3.04, 7.09, 39.33], [-4.16, 5.11, 37.86], [-1.87, 5.11, 34.66], [-3.0, 7.09, 33.23], [-4.12, 5.14, 31.77], [-8.65, 5.11, 46.94], [-9.76, 7.09, 45.47], [-10.88, 5.11, 44.0], [-8.62, 5.11, 40.79], [-9.74, 7.09, 39.33], [-10.86, 5.11, 37.86], [-8.61, 5.11, 34.6], [-9.71, 7.09, 33.11], [-10.83, 5.11, 31.65]], "largest_force_eV_per_A": 0.03}, "run_times": ["structure search with the learned potential PET-MAD and D3 (216 atoms): 167 s on 16 vCPUs (Intel Xeon).", "r²SCAN+rVV10 potentials and edges of a bulk crystal in our DFT code, 2 runs (3 atoms): 4 s each on 16 vCPUs (AMD EPYC).", "HSE06 band edges of a bulk crystal in our DFT code, 2 runs (3 atoms): 5 to 7 s each on 16 vCPUs (AMD EPYC).", "r²SCAN+rVV10 relaxation of a slab in our DFT code, 3 runs (108 to 216 atoms): 51 to 500 s each on 16 vCPUs (AMD EPYC).", "r²SCAN+rVV10 single point of a slab in our DFT code, 3 runs (108 to 216 atoms): 73 to 313 s each on 16 vCPUs (AMD EPYC)."]}